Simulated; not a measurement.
{"material": "I4/mcm CuAl₂(110) on P6₃/mmc WS₂(0001)", "family": "metals on semiconductors and insulators", "design": {"substrate": "WS2", "film": "CuAl2", "fit": 1}, "method": "One abrupt interface between two stoichiometric slabs in vacuum, at 0 K, with the film strained to the substrate. Indices are on the axes of each space group's standard setting. Each crystal was relaxed beforehand in r²SCAN+rVV10 in VASP. The learned potential PET-MAD ranked its faces and endings, and with D3 chose the arrangement, and but for magnetic metals and some other magnets set the film's thinning and inner displacements and each slab's far face, which DFT holds as they are. r²SCAN+rVV10 in our DFT code (PAW, 480 eV, dipole correction) relaxed up to 6 Å on each side of the interface, and the same atoms of each slab alone, for up to three pairs of endings. The values are those of the pair with the highest work of separation less the cost of its two cuts, which is the potential's less what the bare slabs gain in DFT. Band edges are those of the unstrained bulk crystals in HSE06, plus any spin–orbit shift from r²SCAN in VASP, lined up by the atoms' potentials in each slab's middle, and followed to the interface along any field there.", "check_against_measurements": {"summary": "The barriers were compared with published measurements on 249 pairs, whatever face was measured and with a pair's two barriers related by its measured gap, and were 0.45 eV off for electrons and 0.53 for holes (root mean square), with the largest misses on wide gaps. Their differences between two substrates under one metal beat predicting none, though for electrons only narrowly without the gaps of over 5 eV, but those between two metals on one substrate didn't: they were 0.44 eV off against 0.38, though 70% of those measured at 0.2 eV or more had the right sign. The works were compared with those of 62 pairs, mostly from liquid drops on ceramics or glass and then raised by 28% (the median by which the solid metals' calculated surface energies exceed their liquids' measured surface tensions), and were 0.76 J/m² too high on average, most of all on nitrides, SiC and diamond, and their differences were worse than predicting none (1.04 against 0.54 J/m²). The dipole is unchecked. Where two metals' barriers were calculated to differ by 0.65 eV or more, the measured difference was typically a third of that, so a ranking of metals is the calculation's, and may not hold in real contacts. The 25 electron barriers that were calculated at 0.6 eV or less, with 1.5 eV or more for holes, were 0.5 eV too low on average. About a fifth of the library was added after this comparison: most of its magnets, ordered alloys and semimetals, every crystal of over 24 atoms, and those with Pr, Nd or a noble gas. Eleven electron barriers with those metals, seven of them Cr's, were then 0.77 eV off, or 0.43 without Cr on BN, which was 2.2 eV too low. Three more were stopped unfinished.", "properties": {"electron barrier": {"bar": "missed, with an error in a change of substrate of 0.63 eV, against a bar of 0.40 and 1.31 for predicting no change", "least_change_taken_as_resolved": "0.65 eV"}, "hole barrier": {"bar": "missed, with an error in a change of substrate of 0.80 eV, against a bar of 0.40 and 1.71 for predicting no change", "least_change_taken_as_resolved": "0.8 eV"}}, "failed": {"a barrier's change between two metals on one substrate": "an error of 0.44 eV, against a bar of 0.40 and 0.38 for predicting no change", "work of separation": "an error in a change of 1.04 J/m², against a bar of 0.45 and 0.54 for predicting no change"}}, "known_limit": "Against measurements of liquid metals on crystals with a gap, this method's works of separation did worse than predicting no change. They are those of ideal, clean faces, and can be many times the measured ones, above all on diamond, SiC and nitrides.", "warnings": ["Nothing tests how far the two crystals would react in time, or whether this interface could be grown. Other faces, endings or oxygen contents can give very different values."], "substrate": {"formula": "WS2", "space_group": "P6_3/mmc", "lattice_lengths_A": [3.167, 3.167, 12.419], "face": "(0001)", "cells_in_the_ending": 1, "outer_planes_before_relaxing": "S, W at 1.6 Å", "on_the_relaxed_bare_face": "each element's outermost atom lies at a depth of 0.0 Å for S and 1.6 Å for W", "hse06_gap_eV": 1.5, "r2scan_rvv10_gap_without_spin_orbit_coupling_eV": 1.11, "spin_orbit_coupling_included": true, "bare_ionisation_energy_eV": 5.46, "bare_electron_affinity_eV": 3.95}, "film": {"formula": "CuAl2", "space_group": "I4/mcm", "lattice_lengths_A": [5.99, 5.99, 4.791], "face": "(110)", "cells_in_the_ending": 1, "outer_planes_before_relaxing": "Al, Cu₂ at 0.8 Å, Al at 1.5 Å, Al₂ at 2.9 Å", "on_the_relaxed_bare_face": "each element's outermost atom lies at a depth of 0.0 Å for Al and 0.5 Å for Cu", "note": "The lattice lengths are the unstrained crystal's, and the bare levels the strained film's.", "bare_work_function_eV": 4.44}, "fit": "3 cells of CuAl₂(110) on 7 of WS₂(0001), with [1-1-3] along [5-4-10], in 60.8 Å² and 138 atoms; the film is strained by +1.0% and −1.1% in the plane and +0.1% along its normal", "values": {"electron_barrier_eV": 0.54, "hole_barrier_eV": 0.96, "work_of_separation_J_per_m2": 0.46, "shortest_distance_across_A": 2.6, "interface_dipole_eV": -0.05}, "standard_errors": {}, "definitions": {"electron_barrier_eV": "The substrate's conduction edge less the Fermi level.", "hole_barrier_eV": "The Fermi level less the substrate's valence edge.", "work_of_separation_J_per_m2": "The energy to part the interface into two relaxed slabs, with the film still strained.", "shortest_distance_across_A": "The shortest distance between an atom of the substrate and one of the film.", "interface_dipole_eV": "How far joining raises the film's levels against the substrate's, from where a common vacuum level puts them."}, "search": ["the learned potential PET-MAD, with D3's dispersion, relaxed 32 placings of 2 pairs of endings, and has a work of separation of 0.84 J/m² for this one", "WS₂ ends, before relaxing and in one cell of its face, in S, W at 1.6 Å", "CuAl₂ ends, before relaxing and in one cell of its face, in Al, Cu₂ at 0.8 Å, Al at 1.5 Å, Al₂ at 2.9 Å"], "other_endings": ["in the same DFT with CuAl₂ ending in Al₂, Al at 1.3 Å, Cu₂ at 2.1 Å, Al at 2.9 Å, which ranks 0.12 J/m² behind: electron barrier 0.65 eV, hole barrier 0.85 eV, dipole −0.08 eV and work of separation 0.35 J/m², with a bare work function of 4.53 eV for CuAl₂ and Al–S nearest across (its joined cell's furthest atom, of Al, moved 0.22 Å)"], "bonding": "shortest distance across 2.60 Å (Al–S, the film's atom first); contacts within 1.17 times their covalent radii and 0.7 Å of both atoms' shortest: Al–S 3.3 per nm² at 2.60–2.61 Å", "structure": {"cell_A": [[-1.584, 8.229, 0.0], [-6.335, -5.486, 0.0], [0.0, 0.0, 50.4]], "symbols": "S W S S W S S W S S W S S W S S W S S W S S W S S W S S W S S W S S W S S W S S W S S W S S W S S W S S W S S W S S W S S W S S W S S W S S W S S W S S W S S W S S W S Al Al Al Cu Cu Al Al Al Al Cu Cu Al Al Al Al Cu Cu Al Al Al Al Cu Cu Al Al Al Al Cu Cu Al Al Al Al Cu Cu Al Al Al Al Cu Cu Al Al Al Al Cu Cu Al Al Al Al Cu Cu Al", "substrate_atoms": 84, "positions_from_the_learned_potential_A": [[-3.17, -1.83, 7.62], [-4.75, -0.92, 9.18], [-3.17, -1.83, 10.75], [-4.75, -0.91, 13.8], [-3.17, -1.83, 15.36], [-4.75, -0.91, 16.92], [-3.17, -1.83, 20.01], [-4.75, -0.91, 21.57], [-3.17, -1.83, 23.13], [-4.74, -0.91, 26.18], [-3.17, -1.82, 27.76], [-4.75, -0.91, 29.32], [-4.75, 0.91, 7.62], [-6.34, 1.83, 9.18], [-4.75, 0.91, 10.75], [-6.33, 1.83, 13.8], [-4.75, 0.91, 15.36], [-6.33, 1.83, 16.92], [-4.75, 0.91, 20.01], [-6.33, 1.83, 21.57], [-4.75, 0.91, 23.13], [-6.33, 1.82, 26.18], [-4.75, 0.91, 27.76], [-6.33, 1.83, 29.32], [-1.58, 0.91, 7.62], [-3.17, 1.83, 9.18], [-1.58, 0.91, 10.75], [-3.17, 1.83, 13.8], [-1.58, 0.91, 15.36], [-3.17, 1.83, 16.92], [-1.58, 0.91, 20.01], [-3.17, 1.83, 21.57], [-1.58, 0.91, 23.13], [-3.17, 1.84, 26.19], [-1.58, 0.92, 27.74], [-3.15, 1.81, 29.32], [-3.17, 3.66, 7.62], [-4.75, 4.57, 9.18], [-3.17, 3.66, 10.75], [-4.75, 4.57, 13.8], [-3.17, 3.66, 15.36], [-4.75, 4.57, 16.92], [-3.17, 3.66, 20.01], [-4.75, 4.57, 21.57], [-3.17, 3.66, 23.13], [-4.74, 4.57, 26.2], [-3.16, 3.65, 27.77], [-4.77, 4.56, 29.3], [-6.33, 3.66, 7.62], [-6.34, -3.66, 9.18], [-6.33, 3.66, 10.75], [-6.33, -3.66, 13.8], [-6.33, 3.66, 15.36], [-6.33, -3.66, 16.92], [-6.33, 3.66, 20.01], [-6.33, -3.66, 21.57], [-6.33, 3.66, 23.13], [-6.33, -3.66, 26.17], [-6.35, 3.65, 27.74], [-6.33, -3.67, 29.31], [-6.33, -1.83, 7.62], [-1.58, 4.57, 9.18], [-6.33, -1.83, 10.75], [-1.58, 4.57, 13.8], [-6.33, -1.83, 15.36], [-1.58, 4.57, 16.92], [-6.33, -1.83, 20.01], [-1.58, 4.57, 21.57], [-6.33, -1.83, 23.13], [-1.58, 4.57, 26.2], [-6.32, -1.83, 27.75], [-1.55, 4.59, 29.31], [-1.58, 6.4, 7.62], [-1.58, -0.92, 9.18], [-1.58, 6.4, 10.75], [-1.58, -0.91, 13.8], [-1.58, 6.4, 15.36], [-1.58, -0.91, 16.92], [-1.58, 6.4, 20.01], [-1.58, -0.91, 21.57], [-1.58, 6.4, 23.13], [-1.59, -0.92, 26.18], [-1.58, 6.41, 27.76], [-1.6, -0.9, 29.32], [-4.51, 5.05, 42.77], [-6.58, 3.25, 42.78], [-5.54, -2.25, 41.51], [-3.16, 4.61, 40.64], [-3.16, -1.79, 40.64], [-5.54, 4.15, 39.93], [-4.52, -1.37, 38.54], [-6.55, -3.13, 38.54], [-5.53, 4.15, 37.21], [-3.16, -1.79, 36.45], [-3.16, 4.61, 36.45], [-5.54, -2.25, 35.66], [-4.58, 4.99, 34.4], [-6.61, 3.2, 34.29], [-5.54, -2.26, 32.96], [-6.32, -4.49, 32.16], [-1.62, 2.76, 32.36], [-5.49, 4.21, 31.7], [-6.09, 0.47, 42.77], [-1.83, 4.17, 42.78], [-2.37, 6.89, 41.51], [-4.75, 0.04, 40.64], [-6.33, 1.86, 40.64], [-7.12, -0.42, 39.93], [-7.68, 2.29, 38.54], [-3.38, 6.02, 38.54], [-7.12, -0.42, 37.21], [-6.33, 1.86, 36.44], [-4.75, 0.04, 36.45], [-2.36, 6.89, 35.63], [-6.05, 0.53, 34.29], [-1.75, 4.22, 34.41], [-2.31, 6.93, 32.91], [-3.17, 4.61, 32.4], [-3.13, -1.78, 32.36], [-7.17, -0.48, 31.72], [-1.34, 1.39, 42.77], [-3.41, -0.4, 42.78], [-3.95, 2.32, 41.51], [-6.33, -4.54, 40.64], [-1.58, 2.78, 40.64], [-2.37, 0.49, 39.93], [-2.93, 3.2, 38.54], [-4.97, 1.44, 38.54], [-2.37, 0.49, 37.21], [-1.58, 2.77, 36.45], [-6.32, -4.54, 36.45], [-3.96, 2.32, 35.64], [-1.32, 1.36, 34.36], [-3.41, -0.37, 34.36], [-4.03, 2.3, 32.91], [-4.76, -0.01, 32.18], [-6.33, 1.86, 31.95], [-2.38, 0.5, 31.69]], "relaxed_positions_A": [[-3.17, -1.83, 7.62], [-4.75, -0.92, 9.18], [-3.17, -1.83, 10.75], [-4.75, -0.91, 13.8], [-3.17, -1.83, 15.36], [-4.75, -0.91, 16.92], [-3.17, -1.83, 20.01], [-4.75, -0.91, 21.57], [-3.17, -1.83, 23.13], [-4.73, -0.91, 26.14], [-3.17, -1.82, 27.72], [-4.75, -0.91, 29.28], [-4.75, 0.91, 7.62], [-6.34, 1.83, 9.18], [-4.75, 0.91, 10.75], [-6.33, 1.83, 13.8], [-4.75, 0.91, 15.36], [-6.33, 1.83, 16.92], [-4.75, 0.91, 20.01], [-6.33, 1.83, 21.57], [-4.75, 0.91, 23.13], [-6.32, 1.83, 26.12], [-4.75, 0.91, 27.71], [-6.33, 1.84, 29.27], [-1.58, 0.91, 7.62], [-3.17, 1.83, 9.18], [-1.58, 0.91, 10.75], [-3.17, 1.83, 13.8], [-1.58, 0.91, 15.36], [-3.17, 1.83, 16.92], [-1.58, 0.91, 20.01], [-3.17, 1.83, 21.57], [-1.58, 0.91, 23.13], [-3.16, 1.84, 26.16], [-1.57, 0.92, 27.71], [-3.15, 1.81, 29.3], [-3.17, 3.66, 7.62], [-4.75, 4.57, 9.18], [-3.17, 3.66, 10.75], [-4.75, 4.57, 13.8], [-3.17, 3.66, 15.36], [-4.75, 4.57, 16.92], [-3.17, 3.66, 20.01], [-4.75, 4.57, 21.57], [-3.17, 3.66, 23.13], [-4.73, 4.58, 26.16], [-3.16, 3.66, 27.73], [-4.77, 4.56, 29.29], [-6.33, 3.66, 7.62], [-6.34, -3.66, 9.18], [-6.33, 3.66, 10.75], [-6.33, -3.66, 13.8], [-6.33, 3.66, 15.36], [-6.33, -3.66, 16.92], [-6.33, 3.66, 20.01], [-6.33, -3.66, 21.57], [-6.33, 3.66, 23.13], [-6.33, -3.65, 26.13], [-6.34, 3.65, 27.69], [-6.32, -3.66, 29.27], [-6.33, -1.83, 7.62], [-1.58, 4.57, 9.18], [-6.33, -1.83, 10.75], [-1.58, 4.57, 13.8], [-6.33, -1.83, 15.36], [-1.58, 4.57, 16.92], [-6.33, -1.83, 20.01], [-1.58, 4.57, 21.57], [-6.33, -1.83, 23.13], [-1.58, 4.57, 26.16], [-6.31, -1.83, 27.7], [-1.54, 4.6, 29.28], [-1.58, 6.4, 7.62], [-1.58, -0.92, 9.18], [-1.58, 6.4, 10.75], [-1.58, -0.91, 13.8], [-1.58, 6.4, 15.36], [-1.58, -0.91, 16.92], [-1.58, 6.4, 20.01], [-1.58, -0.91, 21.57], [-1.58, 6.4, 23.13], [-1.58, -0.91, 26.15], [-1.57, 6.42, 27.7], [-1.58, -0.9, 29.29], [-4.52, 5.04, 42.96], [-6.59, 3.25, 42.97], [-5.55, -2.26, 41.69], [-3.17, 4.6, 40.83], [-3.17, -1.8, 40.83], [-5.55, 4.15, 40.12], [-4.53, -1.37, 38.73], [-6.56, -3.13, 38.73], [-5.54, 4.15, 37.4], [-3.16, -1.79, 36.61], [-3.17, 4.6, 36.61], [-5.55, -2.25, 35.86], [-4.55, 5.02, 34.51], [-6.6, 3.22, 34.44], [-5.55, -2.26, 33.05], [-6.32, -4.52, 32.29], [-1.61, 2.76, 32.41], [-5.49, 4.19, 31.76], [-6.1, 0.47, 42.96], [-1.84, 4.16, 42.97], [-2.38, 6.89, 41.69], [-4.76, 0.03, 40.83], [-6.34, 1.86, 40.83], [-7.13, -0.43, 40.12], [-7.69, 2.29, 38.73], [-3.39, 6.01, 38.73], [-7.13, -0.43, 37.4], [-6.34, 1.86, 36.61], [-4.76, 0.03, 36.6], [-2.36, 6.89, 35.84], [-6.08, 0.5, 34.44], [-1.79, 4.18, 34.51], [-2.34, 6.9, 33.03], [-3.17, 4.61, 32.46], [-3.15, -1.79, 32.44], [-7.18, -0.47, 31.76], [-1.35, 1.38, 42.96], [-3.42, -0.41, 42.97], [-3.96, 2.32, 41.69], [-6.34, -4.54, 40.83], [-1.59, 2.77, 40.83], [-2.38, 0.49, 40.12], [-2.94, 3.2, 38.73], [-4.98, 1.44, 38.73], [-2.38, 0.49, 37.4], [-1.59, 2.77, 36.61], [-6.33, -4.54, 36.6], [-3.97, 2.32, 35.84], [-1.34, 1.38, 34.47], [-3.41, -0.39, 34.48], [-4.0, 2.31, 33.04], [-4.77, 0.0, 32.33], [-6.33, 1.86, 32.21], [-2.39, 0.49, 31.79]], "largest_force_eV_per_A": 0.037}, "run_times": ["structure search with the learned potential PET-MAD and D3 (138 atoms): 148 s on 16 vCPUs (Intel Xeon).", "r²SCAN+rVV10 potentials and edges of a bulk crystal in our DFT code (6 atoms): 7 s on 16 vCPUs (AMD EPYC).", "HSE06 band edges of a bulk crystal in our DFT code (6 atoms): 10 s on 16 vCPUs (AMD EPYC).", "r²SCAN+rVV10 relaxation of a slab in our DFT code, 5 runs (54 to 138 atoms): 54 to 305 s each on 16 vCPUs (AMD EPYC, Intel Xeon).", "r²SCAN+rVV10 single point of a slab in our DFT code, 2 runs (138 atoms): 200 to 219 s each on 60 vCPUs (Intel Xeon).", "r²SCAN+rVV10 single point of a slab in our DFT code, 3 runs (54 to 84 atoms): 63 to 125 s each on 16 vCPUs (AMD EPYC)."]}